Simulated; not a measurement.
{"subject": "Diffusion of the Ni interstitial along the (011) twin boundary of NiSi (MnP type)", "series": ["Interstitials diffusing along the (011) twin boundary of NiSi (MnP type), in which the moving element changes", "Diffusion of the Ni interstitial along grain boundaries of NiSi (MnP type), in which the boundary changes"], "method": "Plane-wave PAW r²SCAN, at a cutoff of 480 eV, with no spin–orbit coupling, zero-point energy, tunnelling or entropy. The periodic cell has 160 sites and one defect, 8.3 Å from its images. Its size is fixed, as are the atoms at its second boundary, 14.4 Å away. The perfect crystal's cell has 96 sites, and meshes that are about as dense. A learned potential proposed the defect's forms and the hops between them, some of several atoms at once, within about 4.5 Å of the boundary. An optimiser of ours then relaxed on r²SCAN's forces the forms that might be lowest, and the forms and saddles of the lowest routes, aiming at 0.03 eV/Å, on 6 k-points and with a Gaussian smearing of 0.25 eV. Those runs had no spin. For some lesser hop it found only a path that stays under the route's top, and no saddle. Hops in which atoms pass from site to site in a ring round the cell, or that take an antisite about half its width from the rest of the defect, were left out. Each relaxed hop was traced from end to end, in steps that move no atom by more than about 1 Å, so a short one may have no points but its ends and its top. No frequencies were calculated. Each energy is a single point on 31 k-points, with a search for lower electronic states, extrapolated from a smearing of 0.15 eV. There the program solves a few k-points and interpolates to the rest, and the search's trials take a coarser mesh. The other methods are such single points on r²SCAN's deciding structures, on 31 k-points, scaled to their own volume of NiSi: PBEsol (360 eV, lengths × 0.9978) and RPBE (360 eV, lengths × 1.0162). Lengths, charges and moments are r²SCAN's. A route is a chain of hops that carries the defect on without end, at least partly along the named direction, and its migration barrier is its highest point over that defect's lowest form. Forms with Ni on the other element's site, beside an extra atom of that, were sought too, and a barrier counts from one if it's lowest. Hops to them weren't sought systematically, though any that turned up count, and that atom wasn't followed away. The clean boundary has the crystal's composition, and a strongly bound defect may mean that a real one doesn't. Each migration barrier counts from the lowest state in its own cell, so where the boundary binds the mover it can have a higher one than the crystal and still carry more.", "known_errors": "In random cases without a gap, a second search, twice as hard and on another potential, changed the easiest direction's value by 0.03 eV on average (2% of the mean value), and by over 0.1 eV in 4 of 32, and the other direction's by 0.02 eV on average (1% of the mean value), and by over 0.1 eV in 3 of 32. In tests, mostly of metals' grain boundaries, a new search in a cell of about twice the area changed the easiest direction's value by 0.15 eV on average (8% of the mean value), and by over 0.1 eV in 7 of 12, and the other direction's by 0.13 eV on average (6% of the mean value), and by over 0.1 eV in 3 of 11. One ordered boundary or interface at 0 K isn't a real one, which is more disordered and has many routes.", "lab_check": "Too few measurements could be compared to pass or fail our migration barriers in conducting compounds. The mean error of r²SCAN was 1.56 eV for 3 loosely measured activation energies of guests in films of TiN (205% of their size, with all of ours too high). Such measurements disagree widely, and a film may have open gaps between its grains.", "clean_boundary": {"method": "r²SCAN", "crystal": "MnP type", "disorientation_deg": 62.13, "energy_J_m2": 0.279, "excess_volume_A": 0.04, "work_of_separation_J_m2": 3.16, "roomiest_hole_radius_A": 1.95, "roomiest_hole_radius_in_the_bulk_A": 1.93, "repeat_in_coincidence_cells": 1, "found_by": "A search of 854 trials on interatomic potentials, ranked by the learned PET-MAD, varied the grains' slide, the boundary's number of atoms and its repeat, at the crystal's composition. r²SCAN relaxed the lowest candidates, and this is the lowest of those that ended soundly, or the simplest that ties with it."}, "doubts": ["Some of these results are doubtful; see the notes after them."], "in_the_perfect_crystal": [{"defect": "the Ni interstitial", "searched": {"PET-MAD": {"starts": 150, "forms": 7, "paths": 277}, "r²SCAN": {"forms": 7, "paths": 4, "further_tops_looked_at": 3}}, "forms": [{"form": "A", "atoms_between_sites": ["Ni"], "Ni_atom_farthest_off_a_site": {"neighbours_A": {"Si": [2.13, 2.13, 2.13, 2.13], "Ni": [2.32, 2.41, 2.41, 2.46, 2.46, 2.48]}, "next_atom_beyond_those_A": 3.2, "Voronoi_volume_A3": 9.1, "from_the_nearest_Ni_site_A": 2.17, "Bader_charge_e": -1.21}, "host_atoms_well_off_their_sites": 1, "over_the_lowest_form_eV": {"r²SCAN": 0.0}}, {"form": "B", "atoms_between_sites": ["Ni", "Ni"], "Ni_atom_farthest_off_a_site": {"neighbours_A": {"Si": [2.14, 2.15, 2.15, 2.23], "Ni": [2.39, 2.45, 2.47, 2.55, 2.57, 2.66]}, "next_atom_beyond_those_A": 3.17, "Voronoi_volume_A3": 10.3, "from_the_nearest_Ni_site_A": 2.12, "Bader_charge_e": -0.86}, "host_atoms_well_off_their_sites": 2, "over_the_lowest_form_eV": {"r²SCAN": 1.53}}, {"form": "C", "atoms_between_sites": ["Ni", "Ni"], "Ni_atom_farthest_off_a_site": {"neighbours_A": {"Si": [2.14, 2.17, 2.18, 2.18], "Ni": [2.37, 2.42, 2.45, 2.47, 2.5, 2.54]}, "next_atom_beyond_those_A": 3.32, "Voronoi_volume_A3": 10.0, "from_the_nearest_Ni_site_A": 2.2, "Bader_charge_e": -0.81}, "host_atoms_well_off_their_sites": 2, "over_the_lowest_form_eV": {"r²SCAN": 1.61}}, {"form": "D", "atoms_between_sites": ["Ni", "Ni", "Si"], "Ni_atom_farthest_off_a_site": {"neighbours_A": {"Si": [2.15, 2.18, 2.21, 2.28], "Ni": [2.32, 2.39, 2.55, 2.56, 2.61, 2.66]}, "next_atom_beyond_those_A": 3.05, "Voronoi_volume_A3": 10.9, "from_the_nearest_Ni_site_A": 2.07, "Bader_charge_e": -0.65}, "host_atoms_well_off_their_sites": 3, "over_the_lowest_form_eV": {"r²SCAN": 1.67}}, {"form": "E", "antisites": ["Ni on Si"], "atoms_between_sites": ["Si"], "Ni_atom_farthest_off_a_site": {"neighbours_A": {"Si": [2.07, 2.3, 2.3], "Ni": [2.27, 2.33, 2.57, 2.57, 2.68, 2.68]}, "next_atom_beyond_those_A": 3.07, "Voronoi_volume_A3": 11.5, "from_the_nearest_Ni_site_A": 1.99, "Bader_charge_e": -0.53}, "host_atoms_well_off_their_sites": 2, "over_the_lowest_form_eV": {"r²SCAN": 1.98}}, {"form": "F", "atoms_between_sites": ["Ni", "Ni"], "Ni_atom_farthest_off_a_site": {"neighbours_A": {"Si": [2.14, 2.15, 2.2, 2.22], "Ni": [2.34, 2.42, 2.46, 2.49, 2.63]}, "next_atom_beyond_those_A": 2.87, "Voronoi_volume_A3": 10.7, "from_the_nearest_Ni_site_A": 2.17, "Bader_charge_e": -0.77}, "host_atoms_well_off_their_sites": 2, "over_the_lowest_form_eV": {"r²SCAN": 2.02}}], "main_hops": [{"hop": 1, "between_forms": ["A", "E"], "atoms_that_move_A": [["Ni", 1.81], ["Si", 1.58]], "Ni_at_the_top": {"neighbours_A": {"Si": [2.07, 2.21, 2.56, 2.66], "Ni": [2.25, 2.29, 2.48, 2.49]}, "next_atom_beyond_those_A": 2.94, "Voronoi_volume_A3": 11.5, "Bader_charge_e": -0.56}, "top_over_its_two_ends_eV": {"r²SCAN": [2.06, 0.07]}, "top_over_the_lowest_form_eV": {"r²SCAN": 2.06}}], "lowest_route_in_any_direction": {"hops_in_a_repeat": 2, "repeat_A": 3.34, "highest_hop": 1, "migration_barrier_eV": {"r²SCAN": 2.06, "PBEsol": 2.02, "RPBE": 1.87}}}], "at_the_boundary": [{"defect": "the Ni interstitial", "searched": {"PET-MAD": {"starts": 190, "forms": 36, "paths": 1500}, "r²SCAN": {"forms": 11, "paths": 11, "further_tops_looked_at": 37}}, "forms": [{"form": "A", "atoms_between_sites": ["Ni", "Ni", "Ni", "Si", "Si", "Si"], "Ni_atom_farthest_off_a_site": {"height_A": 4.71, "neighbours_A": {"Si": [2.11, 2.15, 2.16, 2.16], "Ni": [2.32, 2.44, 2.46, 2.48, 2.48, 2.51]}, "next_atom_beyond_those_A": 3.06, "Voronoi_volume_A3": 9.4, "from_the_nearest_Ni_site_A": 2.17, "Bader_charge_e": -1.09}, "host_atoms_well_off_their_sites": 1, "over_the_lowest_form_eV": {"r²SCAN": 0.0}}, {"form": "B", "atoms_between_sites": ["Ni"], "Ni_atom_farthest_off_a_site": {"height_A": 0.98, "neighbours_A": {"Si": [2.12, 2.15, 2.15, 2.16], "Ni": [2.32, 2.44, 2.46, 2.47, 2.47, 2.51]}, "next_atom_beyond_those_A": 3.08, "Voronoi_volume_A3": 9.4, "from_the_nearest_Ni_site_A": 2.18, "Bader_charge_e": -1.09}, "host_atoms_well_off_their_sites": 1, "over_the_lowest_form_eV": {"r²SCAN": 0.02}}, {"form": "C", "atoms_between_sites": ["Ni", "Ni"], "Ni_atom_farthest_off_a_site": {"height_A": 3.8, "neighbours_A": {"Si": [2.11, 2.15, 2.16, 2.2], "Ni": [2.33, 2.39, 2.39, 2.43, 2.53, 2.54]}, "next_atom_beyond_those_A": 3.02, "Voronoi_volume_A3": 9.3, "from_the_nearest_Ni_site_A": 1.77, "Bader_charge_e": -1.07}, "host_atoms_well_off_their_sites": 1, "over_the_lowest_form_eV": {"r²SCAN": 0.04}}, {"form": "D", "atoms_between_sites": ["Ni"], "Ni_atom_farthest_off_a_site": {"height_A": 1.89, "neighbours_A": {"Si": [2.11, 2.14, 2.16, 2.2], "Ni": [2.32, 2.38, 2.4, 2.44, 2.51, 2.54]}, "next_atom_beyond_those_A": 3.04, "Voronoi_volume_A3": 9.3, "from_the_nearest_Ni_site_A": 2.18, "Bader_charge_e": -1.07}, "host_atoms_well_off_their_sites": 1, "over_the_lowest_form_eV": {"r²SCAN": 0.04}}, {"form": "E", "atoms_between_sites": ["Ni"], "Ni_atom_farthest_off_a_site": {"height_A": 1.88, "neighbours_A": {"Si": [2.13, 2.13, 2.15, 2.15], "Ni": [2.32, 2.38, 2.42, 2.46, 2.47, 2.49]}, "next_atom_beyond_those_A": 3.15, "Voronoi_volume_A3": 9.2, "from_the_nearest_Ni_site_A": 1.82, "Bader_charge_e": -1.12}, "host_atoms_well_off_their_sites": 1, "over_the_lowest_form_eV": {"r²SCAN": 0.11}}, {"form": "F", "atoms_between_sites": ["Ni"], "Ni_atom_farthest_off_a_site": {"height_A": 3.82, "neighbours_A": {"Si": [2.13, 2.13, 2.15, 2.15], "Ni": [2.31, 2.39, 2.42, 2.47, 2.47, 2.49]}, "next_atom_beyond_those_A": 3.15, "Voronoi_volume_A3": 9.2, "from_the_nearest_Ni_site_A": 2.15, "Bader_charge_e": -1.12}, "host_atoms_well_off_their_sites": 1, "over_the_lowest_form_eV": {"r²SCAN": 0.14}}, {"form": "G", "atoms_between_sites": ["Ni"], "Ni_atom_farthest_off_a_site": {"height_A": 4.74, "neighbours_A": {"Si": [2.13, 2.13, 2.13, 2.14], "Ni": [2.33, 2.4, 2.43, 2.46, 2.47, 2.48]}, "next_atom_beyond_those_A": 3.22, "Voronoi_volume_A3": 9.1, "from_the_nearest_Ni_site_A": 2.2, "Bader_charge_e": -1.21}, "host_atoms_well_off_their_sites": 1, "over_the_lowest_form_eV": {"r²SCAN": 0.18}}, {"form": "H", "atoms_between_sites": ["Ni", "Ni", "Si", "Si", "Si"], "Ni_atom_farthest_off_a_site": {"height_A": 4.64, "neighbours_A": {"Ni": [2.09, 2.31, 2.52], "Si": [2.15, 2.17, 2.19]}, "next_atom_beyond_those_A": 2.77, "Voronoi_volume_A3": 11.1, "from_the_nearest_Ni_site_A": 1.29, "Bader_charge_e": -0.68}, "host_atoms_well_off_their_sites": 3, "over_the_lowest_form_eV": {"r²SCAN": 1.08}}, {"form": "I", "atoms_between_sites": ["Ni", "Ni"], "Ni_atom_farthest_off_a_site": {"height_A": 3.75, "neighbours_A": {"Si": [2.15, 2.18, 2.25, 2.44, 2.44], "Ni": [2.42, 2.52, 2.57, 2.6, 2.69, 2.69]}, "next_atom_beyond_those_A": 3.59, "Voronoi_volume_A3": 11.1, "from_the_nearest_Ni_site_A": 2.11, "Bader_charge_e": -0.57}, "host_atoms_well_off_their_sites": 2, "over_the_lowest_form_eV": {"r²SCAN": 1.11}}, {"form": "J", "atoms_between_sites": ["Ni", "Ni"], "Ni_atom_farthest_off_a_site": {"height_A": 1.93, "neighbours_A": {"Si": [2.15, 2.19, 2.22, 2.22], "Ni": [2.41, 2.45, 2.47, 2.61, 2.67, 2.68]}, "next_atom_beyond_those_A": 3.06, "Voronoi_volume_A3": 10.8, "from_the_nearest_Ni_site_A": 2.01, "Bader_charge_e": -0.7}, "host_atoms_well_off_their_sites": 2, "over_the_lowest_form_eV": {"r²SCAN": 1.11}}], "main_hops": [{"hop": 1, "between_forms": ["J", "D"], "atoms_that_move_A": [["Ni", 1.68]], "Ni_at_the_top": {"height_A": 2.11, "neighbours_A": {"Si": [2.18, 2.21, 2.25, 2.47], "Ni": [2.41, 2.48, 2.52, 2.56]}, "next_atom_beyond_those_A": 2.88, "Voronoi_volume_A3": 11.9, "Bader_charge_e": -0.41}, "top_over_its_two_ends_eV": {"r²SCAN": [0.13, 1.19]}, "top_over_the_lowest_form_eV": {"r²SCAN": 1.24}}, {"hop": 2, "between_forms": ["I", "C"], "atoms_that_move_A": [["Ni", 1.72]], "Ni_at_the_top": {"height_A": 3.57, "neighbours_A": {"Si": [2.17, 2.21, 2.25, 2.5], "Ni": [2.41, 2.46, 2.53, 2.57]}, "next_atom_beyond_those_A": 2.89, "Voronoi_volume_A3": 11.9, "Bader_charge_e": -0.42}, "top_over_its_two_ends_eV": {"r²SCAN": [0.14, 1.22]}, "top_over_the_lowest_form_eV": {"r²SCAN": 1.26}}, {"hop": 3, "between_forms": ["I", "F"], "atoms_that_move_A": [["Ni", 1.57]], "Ni_at_the_top": {"height_A": 3.51, "neighbours_A": {"Si": [2.15, 2.19, 2.27, 2.4], "Ni": [2.44, 2.5, 2.62, 2.62]}, "next_atom_beyond_those_A": 2.85, "Voronoi_volume_A3": 12.1, "Bader_charge_e": -0.49}, "top_over_its_two_ends_eV": {"r²SCAN": [0.18, 1.15]}, "top_over_the_lowest_form_eV": {"r²SCAN": 1.29}}, {"hop": 4, "between_forms": ["D", "D"], "atoms_that_move_A": [["Ni", 2.34], ["Ni", 2.34]], "Ni_at_the_top": {"height_A": 0.8, "neighbours_A": {"Si": [2.17, 2.19, 2.2], "Ni": [2.18, 2.42]}, "next_atom_beyond_those_A": 2.7, "Voronoi_volume_A3": 11.6, "Bader_charge_e": -0.54}, "top_over_its_two_ends_eV": {"r²SCAN": [1.25, 1.25]}, "top_over_the_lowest_form_eV": {"r²SCAN": 1.3}}, {"hop": 5, "between_forms": ["D", "J"], "atoms_that_move_A": [["Ni", 2.1]], "Ni_at_the_top": {"height_A": 2.17, "neighbours_A": {"Si": [2.15, 2.18, 2.25, 2.43], "Ni": [2.44, 2.5, 2.61, 2.61]}, "next_atom_beyond_those_A": 2.85, "Voronoi_volume_A3": 12.1, "Bader_charge_e": -0.5}, "top_over_its_two_ends_eV": {"r²SCAN": [1.26, 0.19]}, "top_over_the_lowest_form_eV": {"r²SCAN": 1.31}}], "lowest_route_along_[100]": {"hops_in_a_repeat": 6, "repeat_A": {"[100]": 5.11, "[01-1]": 6.5}, "highest_hop": 5, "migration_barrier_eV": {"r²SCAN": 1.31, "PBEsol": 1.28, "RPBE": 1.17}}, "lowest_route_along_[01-1]": {"hops_in_a_repeat": 6, "repeat_A": {"[100]": 0.0, "[01-1]": 6.5}, "highest_hop": 3, "migration_barrier_eV": {"r²SCAN": 1.29, "PBEsol": 1.19, "RPBE": 1.14}}}], "result": {"in the perfect crystal": {"migration_barrier_eV": {"r²SCAN": 2.06, "PBEsol": 2.02, "RPBE": 1.87}}, "along [100]": {"migration_barrier_eV": {"r²SCAN": 1.31, "PBEsol": 1.28, "RPBE": 1.17}}, "along [01-1]": {"migration_barrier_eV": {"r²SCAN": 1.29, "PBEsol": 1.19, "RPBE": 1.14}}, "segregation_energy_eV_negative_if_bound": {"r²SCAN": -0.21, "PBEsol": -0.16, "RPBE": -0.19}, "easiest_top_over_the_lowest_state_in_the_perfect_crystal_eV": {"r²SCAN": 1.07, "PBEsol": 1.04, "RPBE": 0.95}, "easiest_direction_less_the_perfect_crystal_eV": {"r²SCAN": -0.77, "PBEsol": -0.83, "RPBE": -0.73}, "agreement": "The methods agree on the sign. In r²SCAN, PBEsol and RPBE the migration barrier is lower along the boundary. They span 0.10 eV, or 12% of the largest.", "with_the_segregation_energy_counted": {"about": "That difference plus the segregation energy is the change in the activation energy of the flux that this defect carries, while it's dilute and in equilibrium with the perfect crystal. A strongly bound one soon fills its sites, and then gains less. Another defect may carry more.", "easiest_direction_less_the_perfect_crystal_eV": {"r²SCAN": -0.98, "PBEsol": -0.98, "RPBE": -0.92}, "agreement": "The methods agree on the sign. In r²SCAN, PBEsol and RPBE that flux has a lower activation energy along the boundary. They span 0.06 eV, or 6% of the largest."}, "log10_rates": {"about": "The common logarithm of (kT/h) exp(−E/kT), per second, with that migration barrier as E. The prefactor is assumed, and entropies and correlation are left out, so it may be off by a few powers of ten. It's for a defect that is already there.", "at_100_C": {"easiest direction": {"r²SCAN": -4.5, "PBEsol": -3.2, "RPBE": -2.5, "spread": 2.0}, "perfect crystal": {"r²SCAN": -14.9, "PBEsol": -14.4, "RPBE": -12.4, "spread": 2.5}}, "at_400_C": {"easiest direction": {"r²SCAN": 3.5, "PBEsol": 4.2, "RPBE": 4.6, "spread": 1.1}, "perfect crystal": {"r²SCAN": -2.3, "PBEsol": -2.0, "RPBE": -0.9, "spread": 1.4}}}}, "structures": {"of": "the Ni interstitial, at the boundary, relaxed in r²SCAN", "cell_A": [[5.111, 6.4961, 0.0], [-5.111, 6.4961, 0.0], [0.0, 0.0, 28.746]], "boundary_at_z_A": 14.37, "symbols": "Si Si Si Si Si Si Si Si Si Si Si Si Si Si Si Si Ni Ni Ni Ni Ni Ni Ni Ni Si Si Si Si Si Si Si Si Si Si Si Si Si Si Si Si Si Si Si Si Si Si Si Si Si Si Si Si Si Si Si Si Si Si Si Si Si Si Si Si Si Si Si Si Si Si Si Si Si Si Si Si Si Si Si Si Si Si Si Si Si Si Si Si Ni Ni Ni Ni Ni Ni Ni Ni Ni Ni Ni Ni Ni Ni Ni Ni Ni Ni Ni Ni Ni Ni Ni Ni Ni Ni Ni Ni Ni Ni Ni Ni Ni Ni Ni Ni Ni Ni Ni Ni Ni Ni Ni Ni Ni Ni Ni Ni Ni Ni Ni Ni Ni Ni Ni Ni Ni Ni Ni Ni Ni Ni Ni Ni Ni Ni Ni Ni Ni Ni Ni Ni Ni", "lowest_form_A": [[4.71, 0.76, 0.95], [0.4, 4.01, 0.95], [2.26, 5.54, 1.96], [2.85, 2.29, 1.96], [4.82, 2.29, 26.79], [0.29, 5.54, 26.79], [2.96, 0.76, 27.8], [2.15, 4.01, 27.8], [4.71, 7.26, 0.95], [0.4, 10.51, 0.95], [2.26, 12.04, 1.96], [2.85, 8.79, 1.96], [4.82, 8.79, 26.79], [0.29, 12.04, 26.79], [2.96, 7.26, 27.8], [2.15, 10.51, 27.8], [1.28, 5.98, 0.0], [3.83, 2.73, 0.0], [3.83, 5.33, 0.0], [1.28, 2.09, 0.0], [1.28, 12.48, 0.0], [3.83, 9.23, 0.0], [3.83, 11.83, 0.0], [1.28, 8.58, 0.0], [0.36, 5.6, 3.84], [4.77, 2.35, 3.85], [2.91, 4.02, 4.77], [2.18, 0.78, 4.76], [4.76, 4.09, 6.64], [0.29, 0.83, 6.64], [2.99, 5.67, 7.7], [2.17, 2.42, 7.67], [4.81, 5.62, 9.65], [0.39, 2.45, 9.64], [2.89, 4.12, 10.66], [2.17, 0.96, 10.76], [-0.35, 4.08, 12.57], [5.47, 0.8, 12.57], [2.23, 5.71, 13.53], [2.93, 2.47, 13.54], [0.38, 5.66, 15.42], [4.76, 2.42, 15.43], [2.93, 0.81, 16.4], [2.2, 4.06, 16.39], [4.76, 0.76, 18.28], [0.37, 4.01, 18.28], [2.2, 2.4, 19.24], [2.92, 5.65, 19.24], [0.37, 2.35, 21.12], [4.76, 5.6, 21.12], [2.2, 0.75, 22.09], [2.92, 4.0, 22.09], [0.37, 0.69, 23.98], [4.74, 3.94, 23.98], [2.9, 2.33, 24.93], [2.21, 5.58, 24.93], [0.33, 12.11, 3.8], [4.77, 8.85, 3.82], [2.93, 10.51, 4.76], [2.19, 7.28, 4.79], [4.82, 10.57, 6.72], [0.31, 7.34, 6.68], [2.88, 12.13, 7.5], [2.23, 8.86, 7.69], [4.91, 12.19, 9.67], [0.39, 8.92, 9.61], [2.84, 10.44, 10.84], [2.25, 7.36, 10.67], [-0.37, 10.57, 12.58], [5.48, 7.32, 12.6], [2.21, 12.22, 13.58], [2.93, 8.96, 13.54], [0.37, 12.16, 15.44], [4.76, 8.91, 15.44], [2.92, 7.31, 16.39], [2.2, 10.56, 16.4], [4.76, 7.26, 18.28], [0.37, 10.51, 18.28], [2.2, 8.9, 19.24], [2.92, 12.14, 19.24], [0.37, 8.85, 21.12], [4.76, 12.09, 21.12], [2.2, 7.24, 22.09], [2.93, 10.49, 22.09], [0.37, 7.19, 23.98], [4.74, 10.44, 23.98], [2.9, 8.82, 24.93], [2.21, 12.07, 24.93], [1.21, 0.97, 2.65], [3.89, 4.21, 2.67], [3.8, 0.42, 3.06], [1.32, 3.67, 3.06], [3.86, 5.96, 5.56], [1.23, 2.72, 5.56], [3.77, 2.14, 5.93], [1.34, 5.4, 5.94], [1.31, 4.33, 8.64], [3.89, 1.1, 8.49], [1.2, 0.56, 8.62], [3.83, 3.7, 8.67], [1.26, 5.42, 11.46], [7.87, 5.69, 9.66], [1.33, 2.78, 11.8], [3.89, 0.52, 14.33], [1.25, 3.78, 14.31], [1.33, 1.12, 14.68], [3.8, 4.36, 14.67], [3.88, 5.36, 17.17], [1.25, 2.12, 17.17], [1.33, 5.95, 17.5], [3.8, 2.71, 17.51], [1.25, 0.46, 20.01], [3.88, 3.71, 20.01], [1.32, 4.29, 20.36], [3.8, 1.04, 20.35], [3.88, 2.05, 22.85], [1.24, 5.3, 22.85], [3.8, 5.89, 23.19], [1.32, 2.64, 23.19], [3.87, 0.4, 25.68], [1.24, 3.65, 25.69], [1.34, 0.96, 26.07], [3.78, 4.2, 26.07], [1.22, 7.46, 2.68], [3.9, 10.72, 2.66], [3.78, 6.92, 3.06], [1.32, 10.17, 3.06], [3.89, 12.46, 5.53], [1.25, 9.22, 5.59], [3.78, 8.65, 5.89], [1.31, 11.88, 5.86], [1.18, 10.78, 8.37], [3.82, 7.56, 8.78], [1.34, 6.96, 8.65], [3.83, 10.17, 8.71], [1.21, 11.91, 11.56], [3.93, 8.63, 11.46], [3.81, 12.51, 11.84], [1.27, 9.21, 11.81], [3.88, 7.02, 14.33], [1.25, 10.27, 14.32], [1.33, 7.61, 14.65], [3.81, 10.85, 14.67], [3.88, 11.86, 17.17], [1.25, 8.62, 17.16], [1.32, 12.45, 17.51], [3.8, 9.2, 17.51], [1.25, 6.95, 20.01], [3.88, 10.2, 20.01], [1.32, 10.79, 20.36], [3.8, 7.54, 20.36], [3.88, 8.55, 22.86], [1.24, 11.79, 22.86], [3.8, 12.38, 23.19], [1.32, 9.14, 23.19], [3.87, 6.9, 25.69], [1.24, 10.15, 25.69], [1.34, 7.45, 26.07], [3.78, 10.7, 26.07], [3.89, 2.21, 11.45], [3.81, 6.01, 11.76]], "top_of_the_easiest_route_A": [[4.71, 0.76, 0.95], [0.4, 4.01, 0.95], [2.26, 5.54, 1.96], [2.85, 2.29, 1.96], [4.82, 2.29, 26.79], [0.29, 5.54, 26.79], [2.96, 0.76, 27.8], [2.15, 4.01, 27.8], [4.71, 7.26, 0.95], [0.4, 10.51, 0.95], [2.26, 12.04, 1.96], [2.85, 8.79, 1.96], [4.82, 8.79, 26.79], [0.29, 12.04, 26.79], [2.96, 7.26, 27.8], [2.15, 10.51, 27.8], [1.28, 5.98, 0.0], [3.83, 2.73, 0.0], [3.83, 5.33, 0.0], [1.28, 2.09, 0.0], [1.28, 12.48, 0.0], [3.83, 9.23, 0.0], [3.83, 11.83, 0.0], [1.28, 8.58, 0.0], [0.35, 5.6, 3.84], [4.76, 2.36, 3.82], [2.94, 4.03, 4.78], [2.19, 0.77, 4.75], [4.85, 4.04, 6.76], [0.39, 0.82, 6.61], [2.99, 5.56, 7.66], [2.16, 2.41, 7.66], [4.69, 5.68, 9.64], [0.33, 2.33, 9.6], [2.56, 4.29, 10.7], [2.26, 0.88, 10.67], [-0.31, 4.11, 12.76], [5.2, 1.04, 12.78], [2.14, 5.79, 13.41], [2.95, 2.47, 13.5], [0.38, 5.68, 15.45], [4.72, 2.44, 15.47], [2.88, 0.85, 16.45], [2.19, 4.09, 16.4], [4.74, 0.78, 18.29], [0.35, 4.04, 18.28], [2.18, 2.42, 19.26], [2.91, 5.67, 19.25], [0.35, 2.37, 21.13], [4.74, 5.62, 21.13], [2.18, 0.76, 22.1], [2.91, 4.01, 22.1], [0.37, 0.7, 23.98], [4.74, 3.95, 23.98], [2.9, 2.33, 24.93], [2.21, 5.58, 24.93], [0.34, 12.1, 3.81], [4.77, 8.85, 3.83], [2.93, 10.5, 4.75], [2.21, 7.27, 4.77], [4.78, 10.6, 6.61], [0.31, 7.36, 6.6], [2.85, 12.17, 7.63], [2.16, 8.96, 7.63], [4.72, 12.27, 9.21], [0.4, 8.85, 9.61], [2.86, 10.58, 10.65], [2.79, 7.4, 10.31], [-0.33, 10.58, 12.55], [5.48, 7.27, 12.58], [2.18, 12.19, 13.52], [2.91, 9.01, 13.57], [0.34, 12.18, 15.42], [4.76, 8.93, 15.42], [2.91, 7.32, 16.38], [2.16, 10.58, 16.42], [4.73, 7.28, 18.29], [0.35, 10.53, 18.3], [2.19, 8.92, 19.25], [2.9, 12.17, 19.24], [0.35, 8.86, 21.13], [4.74, 12.11, 21.13], [2.18, 7.26, 22.1], [2.92, 10.5, 22.09], [0.36, 7.2, 23.98], [4.74, 10.45, 23.98], [2.9, 8.83, 24.93], [2.21, 12.08, 24.93], [1.21, 0.97, 2.65], [3.89, 4.22, 2.67], [3.8, 0.42, 3.05], [1.32, 3.67, 3.06], [3.89, 5.95, 5.6], [1.26, 2.72, 5.56], [3.77, 2.15, 5.91], [1.34, 5.4, 5.92], [1.28, 4.33, 8.43], [3.81, 1.15, 8.52], [1.27, 0.47, 8.69], [3.81, 3.7, 8.79], [0.14, 4.29, 10.64], [3.87, 2.33, 11.28], [1.36, 2.65, 11.88], [3.81, 0.51, 14.43], [1.28, 3.84, 14.32], [1.31, 1.12, 14.65], [3.8, 4.37, 14.65], [3.86, 5.39, 17.17], [1.21, 2.14, 17.18], [1.31, 5.98, 17.53], [3.77, 2.74, 17.54], [1.23, 0.48, 20.02], [3.86, 3.72, 20.03], [1.31, 4.32, 20.36], [3.78, 1.06, 20.37], [3.87, 2.06, 22.86], [1.23, 5.31, 22.86], [3.79, 5.9, 23.2], [1.31, 2.65, 23.2], [3.87, 0.4, 25.69], [1.24, 3.65, 25.69], [1.34, 0.96, 26.08], [3.77, 4.21, 26.08], [1.22, 7.46, 2.67], [3.9, 10.71, 2.66], [3.79, 6.92, 3.06], [1.32, 10.17, 3.05], [3.86, 12.46, 5.54], [1.24, 9.23, 5.53], [3.8, 8.65, 5.91], [1.32, 11.86, 5.85], [1.29, 10.81, 8.77], [3.89, 7.55, 8.32], [1.37, 6.99, 8.51], [3.82, 10.2, 8.59], [1.23, 11.93, 11.38], [3.94, 8.75, 11.58], [3.72, 12.48, 11.84], [1.31, 9.23, 11.75], [3.85, 7.03, 14.3], [1.2, 10.27, 14.34], [1.3, 7.64, 14.7], [3.76, 10.89, 14.76], [3.86, 11.89, 17.18], [1.23, 8.63, 17.19], [1.29, 12.47, 17.52], [3.79, 9.22, 17.5], [1.23, 6.97, 20.02], [3.86, 10.22, 20.01], [1.31, 10.81, 20.37], [3.79, 7.56, 20.36], [3.87, 8.56, 22.86], [1.24, 11.8, 22.86], [3.79, 12.4, 23.2], [1.31, 9.15, 23.2], [3.87, 6.9, 25.69], [1.24, 10.15, 25.69], [1.34, 7.46, 26.08], [3.77, 10.7, 26.08], [5.86, 0.34, 10.86], [3.79, 5.99, 11.79]]}, "notes_on_the_results": {"doubts": ["For the Ni interstitial, in the perfect crystal: its route in any direction passes a form with an atom on another element's site, and such routes weren't sought systematically."]}, "run_times": ["search for forms and paths on the learned potential PET-MAD (161 atoms): 8,080 s on 16 vCPUs (AMD EPYC).", "r²SCAN relaxations of forms, paths and saddles in the DFT code, 47 runs (97 to 161 atoms): 124 to 5,688 s each on 8 vCPUs (AMD EPYC, Intel Xeon).", "search for forms and paths on the learned potential PET-MAD, 17 runs (97 to 161 atoms): 2 to 4,647 s each on 8 vCPUs (AMD EPYC, Intel Xeon).", "r²SCAN single point, with a search for lower electronic states, in the DFT code, 15 runs (161 atoms): 548 to 2,119 s each on 16 vCPUs (AMD EPYC, AMD EPYC 9R45, Intel Xeon).", "PBEsol stresses of the perfect crystal, for its lattice, in the DFT code (8 atoms): 54 s on 16 vCPUs (AMD EPYC).", "PBEsol single point, with a search for lower electronic states, in the DFT code, 6 runs (161 atoms): 20 to 33 s each on one H100.", "RPBE stresses of the perfect crystal, for its lattice, in the DFT code (8 atoms): 49 s on 16 vCPUs (AMD EPYC).", "RPBE single point, with a search for lower electronic states, in the DFT code, 7 runs (160 to 161 atoms): 20 to 26 s each on one H100.", "r²SCAN single point, with a search for lower electronic states, in the DFT code (160 atoms): 42 s on one H200.", "PBEsol single point, with a search for lower electronic states, in the DFT code (160 atoms): 29 s on one H200.", "r²SCAN single point, with a search for lower electronic states, in the DFT code, 8 runs (96 to 97 atoms): 413 to 794 s each on 8 vCPUs (AMD EPYC, Intel Xeon).", "PBEsol single point, with a search for lower electronic states, in the DFT code, 3 runs (96 to 97 atoms): 172 to 258 s each on 8 vCPUs (AMD EPYC, Intel Xeon).", "RPBE single point, with a search for lower electronic states, in the DFT code, 3 runs (96 to 97 atoms): 156 to 248 s each on 8 vCPUs (AMD EPYC)."]}